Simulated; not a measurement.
{"property": "migration barrier, by several methods", "host": "SiGe", "host_structure": "ordered zinc-blende", "defect": "interstitial Ar", "charge": 0, "unpaired_electrons": 0, "definition": "The highest point of the lowest path that was found on which the guest can travel without end in at least one direction, counted from the defect's lowest form (a form is a relaxed local minimum), at a fixed charge and spin. As for diffusion in equilibrium, the path needn't pass through that form, though a guest that starts there has to get out of it first. The guest may take a host atom's site while that atom stays beside it (within 3.3 Å for the lowest form, unless the path has a lower one, and about 4.7 Å on the way, or 0.3 Å more in the larger cell). It leaves out the energy to form the defect, and any trapping at others. That path is r²SCAN's, for travel in all three dimensions. Only this charge was tried. It needn't be the stable one at a given Fermi level.", "in_every_method": "The structures are r²SCAN's, in fixed supercells on the host's r²SCAN lattice, and the other methods' values are at those. A method shares the doubts of those that it builds on. There is no zero-point, thermal or spin–orbit term, and the two functionals have no added dispersion term. The values are for supercells with no spin polarisation, and a state with opposite moments on two parts of the defect can be lower.", "check_against_measurements": "The measured barriers were of guests and vacancies, mostly in silicon, all under 2.1 eV, and none of a halogen. RPA+ and CCSD(T) came no nearer than r²SCAN. The search can miss a lower form or path, which no later method would mend, and a measured barrier can include trapping or be along a harder direction.", "methods": [{"method": "r²SCAN", "program": "dft", "how": "Plane-wave PAW DFT, on the host's r²SCAN lattice, with the supercell fixed and all atoms free. Forms were relaxed from many starts and joined by climbing-image elastic bands, in r²SCAN at 420 eV, in 64 sites with 2×2×2 k-points. The search then went on from its low forms and hops in 216 sites with one mean-value k-point. In all it took 85 relaxations and 64 bands in r²SCAN. r²SCAN's barrier is from single points on the deciding structures, at 520 eV with 2×2×2 k-points. Those runs were made earlier, and aren't among the times below.", "known_error": "It missed 20 measured barriers in covalent semiconductors by 0.11 eV on average (at worst 0.75 too low).", "barrier_eV": 1.36}, {"method": "HSE06", "program": "dft", "how": "r²SCAN's value, plus the change from r²SCAN to HSE06 in self-consistent single points, in 64 sites at 520 eV with 2×2×2 k-points.", "known_error": "It missed 20 measured barriers in covalent semiconductors by 0.14 eV on average (at worst 0.76 too low).", "barrier_eV": 1.44}, {"method": "RPA+ on r²SCAN's orbitals", "program": "dft", "how": "r²SCAN's value, plus the change from r²SCAN to exact exchange with random-phase correlation and a local short-range correction, evaluated once on r²SCAN's orbitals. That is for the whole cell of 64 sites at 500 eV, without the cores' correlation, at the one k-point (½, ½, 0).", "known_error": "It missed 19 measured barriers in covalent semiconductors by 0.11 eV on average (at worst 0.78 too low). Another k-point moved its change by up to 0.24 eV in a test with a small gap, and by 0.03 or less in four others.", "barrier_eV": 1.42, "each_run_with_its_scf": ["16.9 minutes on 32 vCPUs, with 18 GiB", "14.9 minutes on 32 vCPUs, with 18 GiB"]}, {"method": "RPA+ on HSE06's orbitals", "program": "dft", "how": "HSE06's value, plus the change from HSE06 to exact exchange with random-phase correlation and a local short-range correction, evaluated once on HSE06's orbitals. That is for the whole cell of 64 sites at 500 eV, without the cores' correlation, at the one k-point (½, ½, 0).", "known_error": "It missed 20 measured barriers in covalent semiconductors by 0.11 eV on average (at worst 0.77 too low). Other k-points moved its change by up to 0.05 eV in five hops in Si and Ge.", "barrier_eV": 1.43, "each_run_with_its_scf": ["18.9 minutes on 32 vCPUs, with 24 GiB", "18.2 minutes on 32 vCPUs, with 24 GiB"]}, {"method": "CCSD(T) embedded in RPA+", "program": "dft", "how": "The value in RPA+ on HSE06's orbitals, plus the change when coupled cluster with singles, doubles and perturbative triples replaces it for a region around the defect, in the same cell and at the same k-point. It keeps about 8 to 11 virtual natural orbitals for each occupied one, with an MP2 correction for more. The rest of the crystal stays in RPA+.", "known_error": "It missed 20 measured barriers in covalent semiconductors by 0.11 eV on average (at worst 0.73 too low). A larger region or more virtual orbitals moved it by up to 0.03 eV in five simple closed-shell hops.", "why_null": "It wasn't run, since a region of whole shells, with all the nearest neighbours of the atoms that change, would have over about 48 occupied orbitals, the limit that was set for these machines' memory.", "barrier_eV": null}], "structures": {"about": "r²SCAN's places in the smaller cell, in Å, of the atoms near the change, at the minimum and then at the saddle, where like atoms are paired by nearness. The saddle needn't lie beside the minimum, so the arrows needn't show a single hop, and an atom's periodic image may be nearer to the guest than the place that is shown.", "unit_cell_ang": [[5.545, 0.0, 0.0], [0.0, 5.545, 0.0], [0.0, 0.0, 5.545]], "supercell_ang": [[0.0, 0.0, 11.09], [11.09, 0.0, 0.0], [0.0, 11.09, 0.0]], "atoms": ["Ar 0.00 0.00 0.00 → -0.73 -0.73 -0.73", "Si 1.49 -1.48 -1.48 → 1.56 -1.51 -1.50", "Si -1.48 1.49 -1.48 → -1.51 1.56 -1.50", "Si -1.48 -1.48 1.49 → -1.50 -1.50 1.56", "Si 1.48 1.48 1.49 → 1.33 1.33 1.33", "Ge 0.00 0.00 -2.87 → 0.14 0.14 -2.99", "Ge 0.00 -2.87 0.00 → 0.14 -2.99 0.14", "Ge -2.87 0.00 0.00 → -2.99 0.14 0.14", "Ge 2.87 0.00 0.00 → 2.78 -0.04 -0.04", "Ge 0.00 2.87 0.00 → -0.04 2.78 -0.04", "Ge 0.00 0.00 2.87 → -0.04 -0.04 2.78"]}, "run_times": ["r²SCAN single point, in the DFT code, 2 runs (65 atoms): 20 to 23 s each on 16 vCPUs (AMD EPYC).", "HSE06 single point, in the DFT code, 2 runs (65 atoms): 122 to 123 s each on 16 vCPUs (AMD EPYC).", "RPA+ single point on r²SCAN's orbitals, in the DFT code, 2 runs (65 atoms): 893 to 1,013 s each on 32 vCPUs (AMD EPYC).", "RPA+ single point on HSE06's orbitals, in the DFT code, 2 runs (65 atoms): 1,095 to 1,133 s each on 32 vCPUs (AMD EPYC)."]}